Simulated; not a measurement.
{"property": "segregation of a dopant, solute or vacancy to a planar fault", "host": "Al3Sc", "host_structure": "L1₂", "fault": "antiphase boundary on (1 1 1), with a shift of 1/2[1 -1 0]", "guest": "Mo on a site of Sc", "series": ["Guests on sites of Sc at the antiphase boundary on (1 1 1), with a shift of 1/2[1 -1 0] in L1₂ Al3Sc"], "definition": "A segregation energy is that of the cell with the guest at a site, less that with it at the reference, 10.6 Å from the fault's middle. A negative one means that the fault binds the guest.", "method": "r²SCAN in VASP 6.6.1, with plane waves and PAW, in a fixed periodic cell of 120 sites, in which the faults lie 24 Å apart and the guest 10.0 Å from its images. The learned potential PET-MAD, which knows no charge, relaxed 15 starts, with the guest or its neighbours pushed off each site. r²SCAN relaxed every atom, from each ideal site, with no shake to break a start's symmetry. It took the PAW files Sc_sv, Al and Mo_sv, and our own optimiser moved the atoms. Any Bader charges are critic2's, on VASP's grid, and any moments are within the PAW spheres. The plane waves had a cutoff of 350 eV, with Gaussian smearing of 0.2 eV, and energies are taken to zero width. It was relaxed on 3×3×1 k-points, and its energy is on 7×7×2. Each final structure was run with and without spin, on the coarser mesh, and the lower state kept. PBEsol and RPBE repeated the main sites as single points on r²SCAN's structures, at 350 and 350 eV. The structures were scaled by 0.997 for PBEsol and 1.012 for RPBE, which brings the pure host to that functional's own volume. There is no spin–orbit coupling, and no vibration or temperature. Neighbours are listed out to 3.52 Å, or to 1.22 times the nearest one's distance if that is more. The clean fault's and the perfect crystal's values are from smaller cells, with their own meshes and cutoffs.", "known_errors": "These segregation energies haven't been checked against measurements. Wider or longer cells, or denser k-meshes, moved the energies of ten substitutional solutes in nonmagnetic elemental metals by 0.005 eV (5%) on average, and at most by 0.02. Larger cells weren't tried in compounds. A search with three times the starts and no symmetry changed one of 13 cases drawn at random, none of them an interstitial, by over 0.01 eV. That was Ni in TiN, by 0.06, which can leave its site in several directions. A metal's expansion is an estimate, corrected by the finer mesh's stress and a guessed stiffness, and can differ by 0.05 Å from its relaxed structure's. Any checks and tests that are quoted were made in another program, our DFT code, on like cells. On six nonmagnetic solutes in metals, the two programs' segregation energies differed on average by 0.005 eV (6%) in r²SCAN, and 0.006 (9%) in PBEsol and RPBE.", "doubts": ["Some of these results are doubtful; see the notes after them."], "segregation_energy_on_the_site_nearest_the_fault's_middle_eV": {"r2SCAN": -0.811, "PBEsol": -0.762, "RPBE": -0.72}, "agreement": "The methods agree on the sign. They span 0.091, or 12% of their mean size.", "sites": [{"height_ang": -1.25, "segregation_energy_eV": {"r2SCAN": -0.811, "PBEsol": -0.762, "RPBE": -0.72}, "r2SCAN": {"without_the_guest": {"neighbours_ang": "1 Al at 2.818, 2 Al at 2.831, 4 Al at 2.893, 2 Al at 2.900, 2 Al at 3.034, 1 Sc at 3.127"}, "neighbours_ang": "1 Al at 2.662, 2 Al at 2.692, 2 Al at 2.819, 2 Al at 2.838, 2 Al at 2.860, 2 Al at 3.074, 1 Sc at 3.193", "move_off_the_site_ang": 0.14, "bader_charge_e": -1.8, "segregation_on_the_coarser_mesh_eV": -0.801}}, {"height_ang": -3.52, "segregation_energy_eV": {"r2SCAN": -0.162, "PBEsol": -0.173, "RPBE": -0.163}, "r2SCAN": {"without_the_guest": {"neighbours_ang": "6 Al at 2.889, 3 Al at 2.907, 1 Al at 2.929, 2 Al at 2.984"}, "neighbours_ang": "1 Al at 2.769, 2 Al at 2.778, 6 Al at 2.842, 1 Al at 2.920, 2 Al at 2.999", "move_off_the_site_ang": 0.11, "bader_charge_e": -1.4, "segregation_on_the_coarser_mesh_eV": -0.144}}, {"height_ang": -5.89, "segregation_energy_eV": {"r2SCAN": 0.081}, "r2SCAN": {"without_the_guest": {"neighbours_ang": "1 Al at 2.879, 8 Al at 2.889, 3 Al at 2.902"}, "neighbours_ang": "1 Al at 2.802, 2 Al at 2.824, 2 Al at 2.839, 2 Al at 2.846, 2 Al at 2.855, 2 Al at 2.860, 1 Al at 2.868", "move_off_the_site_ang": 0.03, "bader_charge_e": -1.4, "segregation_on_the_coarser_mesh_eV": 0.082}}, {"height_ang": -8.27, "segregation_energy_eV": {"r2SCAN": -0.058}, "r2SCAN": {"without_the_guest": {"neighbours_ang": "3 Al at 2.883, 6 Al at 2.889, 3 Al at 2.899"}, "neighbours_ang": "2 Al at 2.809, 1 Al at 2.819, 2 Al at 2.840, 2 Al at 2.847, 3 Al at 2.854, 2 Al at 2.865", "move_off_the_site_ang": 0.03, "bader_charge_e": -1.4, "segregation_on_the_coarser_mesh_eV": -0.07}}, {"height_ang": -10.63, "role": "the reference", "stands_at_eV": 0.0, "r2SCAN": {"without_the_guest": {"neighbours_ang": "10 Al at 2.890, 2 Al at 2.895"}, "neighbours_ang": "3 Al at 2.828, 4 Al at 2.846, 5 Al at 2.851", "move_off_the_site_ang": 0.02, "bader_charge_e": -1.3}}], "change_in_the_fault's_energy_for_each_percent_of_those_sites_mJ_per_m2": {"about": "It's an estimate for dilute guests spread at random, with no segregation. One part sums the energies on the 6 atomic planes of Sc nearest the fault, and is uncertain by about 1.9, from the reference alone. The other is from the fault's own stress, as each per cent changes the lattice by −0.052%, taken as alike along all axes.", "r2SCAN": -9.7, "its_parts": {"from_the_sites": -9.9, "from_the_lattice": 0.1}}, "relaxation_volume_at_the_reference_from_the_cell's_pressure_r2SCAN_ang3": -10.7, "clean_fault_r2SCAN": {"energy_mJ_per_m2": 604, "expansion_along_the_normal_ang": 0.19, "volume_for_each_site_ang3": 17.21}, "perfect_crystal_r2SCAN": {"space_group": "Pm-3m (221)", "unstrained_cell_to_which_the_indices_refer": {"a_ang": 4.086, "b_ang": 4.086, "c_ang": 4.086, "alpha": 90.0, "beta": 90.0, "gamma": 90.0}, "bulk_modulus_at_fixed_shape_and_sites_GPa": 94}, "structures_r2SCAN": {"about": "The atoms are those nearest the guest, in Å from it, with z along the fault's normal.", "cell_ang": [[8.668, -5.004, 0.0], [0.0, 10.009, 0.0], [-1.323, -0.764, 23.809]], "at_a_height_of_-1.25_ang": ["Mo 0.000 0.000 0.000", "Al 1.413 0.816 -2.103", "Al -1.464 0.810 -2.109", "Al -0.031 -1.673 -2.109", "Al 1.381 -2.438 0.313", "Al -1.421 2.415 0.313", "Al 2.818 0.003 0.329", "Al 1.412 2.439 0.329", "Al -1.412 -2.465 0.332", "Al -2.841 0.010 0.332", "Al 1.474 -0.774 2.584", "Al 0.067 1.664 2.584", "Sc -1.357 -0.783 2.782", "Sc 2.864 -1.691 -2.126", "Sc -0.032 3.325 -2.126", "Sc -2.926 -1.690 -2.111", "Al 0.066 -3.332 2.700", "Al -2.853 1.723 2.700", "Al 2.979 1.720 2.684", "Al 1.403 -0.853 -4.488", "Al -0.037 1.642 -4.488", "Al -1.471 -0.849 -4.485", "Al 4.285 0.819 -2.117", "Al 2.852 3.302 -2.117", "Al -2.924 3.294 -2.118", "Al 1.391 -4.179 -2.118", "Al 4.311 2.489 0.287", "Al -4.352 2.497 0.337", "Al -0.013 -5.017 0.337", "Al -2.808 -3.289 2.634"], "at_the_reference": ["Mo 0.000 0.000 0.000", "Al 1.425 0.823 -2.299", "Al -0.002 -1.649 -2.299", "Al -1.429 0.822 -2.299", "Al 1.421 2.465 0.016", "Al 2.845 -0.002 0.016", "Al 1.420 -2.468 0.017", "Al -1.427 2.464 0.017", "Al 1.415 -0.825 2.333", "Al -0.007 1.638 2.333", "Al -1.429 -2.467 0.017", "Al -2.851 -0.004 0.017", "Al -1.428 -0.824 2.328", "Sc 2.897 -1.676 -2.334", "Sc -0.002 3.347 -2.334", "Sc -2.902 -1.676 -2.335", "Sc 2.893 1.670 2.357", "Sc -0.008 -3.354 2.357", "Sc -2.908 1.670 2.357", "Al -1.444 -0.834 -4.687", "Al 1.443 -0.833 -4.690", "Al 0.000 1.666 -4.690", "Al 4.320 0.837 -2.328", "Al 2.884 3.323 -2.328", "Al 1.434 -4.164 -2.328", "Al -2.889 3.324 -2.328", "Al -1.444 0.828 4.712", "Al -0.005 -1.664 4.712", "Al -1.446 4.160 2.365", "Al 2.880 -3.332 2.365"]}, "notes_on_the_results": {"doubts": ["The two farthest sites differ by 0.058 eV, or 7% of the largest energy near the fault, so the reference is that uncertain."]}, "run_times": ["r²SCAN relaxation of the perfect crystal, in VASP (4 atoms): 449 s on 16 vCPUs (AMD EPYC).", "a search of a boundary's structures on the learned potential PET-MAD (40 atoms): 44 s on 16 vCPUs (AMD EPYC).", "r²SCAN relaxation of a fault, with single points of it and of the perfect crystal, in VASP (40 atoms): 6,712 s on 32 vCPUs (AMD EPYC).", "a search of a guest's sites and forms on the learned potential PET-MAD (120 atoms): 39 s on 16 vCPUs (AMD EPYC).", "r²SCAN runs of the wide cell without a guest, in VASP, 2 runs (120 atoms): 5,149 to 8,049 s each on 32 vCPUs (AMD EPYC).", "r²SCAN relaxation and single point of a guest at one site, in VASP, 5 runs (120 atoms): 4,247 to 6,402 s each on 32 vCPUs (AMD EPYC, Intel Xeon).", "PBEsol search for the perfect crystal's volume, in VASP (4 atoms): 79 s on 16 vCPUs (AMD EPYC).", "PBEsol single points on r²SCAN's structures, in VASP, 3 runs (120 atoms): 2,014 to 3,831 s each on 32 vCPUs (AMD EPYC, Intel Xeon).", "RPBE search for the perfect crystal's volume, in VASP (4 atoms): 104 s on 16 vCPUs (AMD EPYC).", "RPBE single points on r²SCAN's structures, in VASP, 3 runs (120 atoms): 2,795 to 3,572 s each on 32 vCPUs (AMD EPYC)."]}